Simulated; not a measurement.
{"property": "nucleation of a metal on a surface: a small cluster, flat against heaped", "metal": "Cu", "atoms": 4, "substrate": "fluorinated α-Al₂O₃(0001), with 15.3 bridging F per nm²", "series": ["Cu clusters on fluorinated α-Al₂O₃(0001), with 15.3 bridging F per nm², by the number of atoms", "Clusters of 4 atoms on fluorinated α-Al₂O₃(0001), with 15.3 bridging F per nm², by the metal", "Clusters of 4 Cu atoms, by the substrate"], "slab": "The slab was cut from the bulk crystal, with 4 Al–O₃–Al layers, of which the lowest is held. Each outer Al and its three O were replaced by three F. Its back has the same ending, which is held too. Its cell has 126 atoms.", "method": "Plane-wave PAW DFT, with a dipole correction, a 2×2 k-mesh and 0.03 eV of Gaussian smearing, from which the energies are extrapolated to none. r²SCAN+rVV10 (cutoff 570 eV) chose the structures. PBEsol (510 eV) and rev-vdW-DF2 (510 eV) relaxed those again wherever they give a value, with no wider search. All are on r²SCAN+rVV10's lattice. HSE06+D3(BJ) (510 eV) gives single points on r²SCAN+rVV10's structures. In the DFT code each final energy had a search for lower electronic states with collinear spins, which doesn't try every magnetic order. There is no spin–orbit, zero-point or thermal term, and no vibrations were calculated. The free atom is in each method's lowest state, which needn't be the real atom's.", "search": "The learned potentials PET-MAD-S v1.6.0 and PET-OMat-S v1.0.0 (with D3) and a third one relaxed 486 random, grown and altered starts, and any that split or came within 4.3 Å of its periodic image was dropped. r²SCAN+rVV10 at 450 eV on a 1×1 k-mesh shifted off Γ began to relax 16 of their low structures, and went on with 7, of which 4 had the full settings. A potential also chose some of the relaxations' steps, but every structure here ends on DFT's own forces (at most 0.06 eV/Å, or 0.08 in the other relaxed methods).", "definitions": "A cluster is heaped if an atom sits on top of others, or stands over 1.2 Å above one and clearly further from the slab, so an upright one counts. Any other is called flat, and can be tilted, puckered or even three-dimensional. Either may be a saddle. One under which a bond of the slab has parted counts apart, as reacted. Reactions, alloying and defects weren't searched for. But for their difference, the energies are of the lower of flat and heaped, and a positive binding is a gain.", "known_errors": "This method missed our own marks against measurements. In r²SCAN+rVV10, dimers' binding on metals had a median error of 47% (0.09 eV; always guessing the measured median gives 34%), too strong in 6 of 14, with the right sign in 10 of 11 changes over 0.1 eV. Lone atoms' binding, nearly all on metals, had a median error of 26% (0.53 eV; always guessing the measured median gives 15%), too strong in 21 of 26, with the right sign in 48 of 62 changes over 0.1 eV. Whether the flat cluster of six is the lower gave the observed wetting in 50 of 59 pairs, and wrongly said 'wets' in 9 and 'does not wet' in 0, while guessing that metals alone are wetted gets 50. No nitride, silica or passivated face was among these. A search of twice the effort from another seed, on 25 random pairs of this sort, ended over 0.1 eV lower for 8 of 129 structures and as much higher for 1 (by at most 1.2 eV, or 11% of that one's binding against free atoms). It found 6 forms that the first hadn't, and missed 3. With a denser mesh (and a metal one layer thicker) or a wider sheet, the binding per atom of 12 clusters of four against free atoms moved by at most 0.09 eV (2%). Heaped less flat moved by at most 0.11 eV (10% of its mean size), but for one case whose new search missed the lowest heap, by 2.0 eV.", "energies_eV": {"heaped less flat, for the whole cluster (positive if flat is lower)": {"r²SCAN+rVV10": -0.12, "PBEsol": -0.1, "rev-vdW-DF2": -0.05, "HSE06+D3(BJ)": -0.02}, "binding per atom, against lone adatoms": {"r²SCAN+rVV10": 1.69, "PBEsol": 1.8, "rev-vdW-DF2": 1.54, "HSE06+D3(BJ)": 1.28}, "binding of the last atom, against a lone adatom": {"r²SCAN+rVV10": 2.67, "PBEsol": 2.87, "rev-vdW-DF2": 2.54}, "energy per atom over the bulk metal": {"r²SCAN+rVV10": 2.31, "PBEsol": 2.26, "rev-vdW-DF2": 1.96}, "binding per atom, against free atoms": {"r²SCAN+rVV10": 1.83, "PBEsol": 1.81, "rev-vdW-DF2": 1.64, "HSE06+D3(BJ)": 1.51}, "binding against two clusters, of 2 and 2 atoms": {"r²SCAN+rVV10": 2.02, "PBEsol": 2.07, "rev-vdW-DF2": 1.68, "HSE06+D3(BJ)": 1.54}}, "agreement_on_the_sign": {"heaped less flat, for the whole cluster (positive if flat is lower)": "too close to tell, as a value is within 0.05 eV of zero", "binding per atom, against lone adatoms": "all 4 methods agree"}, "structures_in_r²SCAN+rVV10": {"surface_cell_ang": [[12.58, 0.0], [-6.29, 10.89]], "flat": {"shape": "planar", "raised_atoms": 0, "distances_between_neighbours_ang": [2.23, 2.33, 2.33, 2.33, 2.34], "each_atom's_nearest_in_the_slab_ang": ["F 2.84", "F 3.19, F 3.49, F 3.66", "F 3.35", "F 3.12, F 3.51"], "heights_over_the_clean_slab's_highest_atom_but_H_ang": [2.81, 3.01, 3.06, 2.89], "largest_move_of_a_slab_atom_but_H_ang": 0.02, "bader_charge_e": 0.09, "atoms'_Hirshfeld_moments_muB": [0.0, 0.0, 0.0, 0.0], "moment_of_the_cell_muB": 0.0, "highest_filled_and_lowest_empty_level_on_the_mesh_from_the_vacuum_eV": [-4.59, -3.46], "binding_within_the_cluster_lifted_off_and_frozen_eV": 6.78, "binding_of_that_frozen_cluster_to_the_slab_eV": 0.42, "distance_to_its_periodic_image_ang": 8.6, "atoms_from_its_middle_ang": ["Cu -1.05 0.36 -0.13", "Cu -0.67 -1.94 0.07", "Cu 1.05 -0.36 0.12", "Cu 0.67 1.94 -0.05"], "nearest_slab_atoms_ang": ["F -0.95 0.10 -2.96", "F 0.15 2.97 -2.95", "F -1.51 -2.54 -2.95", "F 1.05 -1.71 -2.95", "F 2.10 0.56 -2.95"]}, "heaped": {"shape": "planar", "raised_atoms": 1, "distances_between_neighbours_ang": [2.23, 2.31, 2.31, 2.35, 2.35], "each_atom's_nearest_in_the_slab_ang": ["F 3.28", "F 4.41", "F 3.41", "F 2.19"], "heights_over_the_clean_slab's_highest_atom_but_H_ang": [3.13, 4.15, 3.19, 2.08], "largest_move_of_a_slab_atom_but_H_ang": 0.03, "bader_charge_e": 0.06, "atoms'_Hirshfeld_moments_muB": [0.0, 0.0, 0.0, 0.0], "moment_of_the_cell_muB": 0.0, "highest_filled_and_lowest_empty_level_on_the_mesh_from_the_vacuum_eV": [-4.47, -2.95], "binding_within_the_cluster_lifted_off_and_frozen_eV": 6.78, "binding_of_that_frozen_cluster_to_the_slab_eV": 0.54, "distance_to_its_periodic_image_ang": 8.5, "atoms_from_its_middle_ang": ["Cu 1.20 -1.66 -0.01", "Cu 0.34 0.23 1.02", "Cu -1.21 1.65 0.05", "Cu -0.33 -0.22 -1.06"], "nearest_slab_atoms_ang": ["F -0.82 -0.80 -3.11", "F 0.28 2.07 -3.15", "F -2.29 1.24 -3.15", "F 1.18 -2.60 -3.15", "F 2.21 -0.31 -3.14"]}}, "states_in_HSE06+D3(BJ)": {"flat": {"moment_of_the_cell_muB": 0.0, "highest_filled_and_lowest_empty_level_on_the_mesh_from_the_vacuum_eV": [-4.64, -3.02]}, "heaped": {"moment_of_the_cell_muB": 0.0, "highest_filled_and_lowest_empty_level_on_the_mesh_from_the_vacuum_eV": [-4.52, -2.54]}, "clean slab": {"band_edges_from_the_vacuum_on_a_3x3_mesh_through_Gamma_eV": [-10.19, -1.5]}, "D3's_part_of_heaped_less_flat_which_can_jump_with_coordination_eV": 0.04}, "lone_adatom": {"binding_against_the_free_atom_eV": {"r²SCAN+rVV10": 0.14, "PBEsol": 0.02, "rev-vdW-DF2": 0.1, "HSE06+D3(BJ)": 0.23}, "in_r²SCAN+rVV10": {"each_atom's_nearest_in_the_slab_ang": ["F 3.04, F 3.04, F 3.05"], "heights_over_the_clean_slab's_highest_atom_but_H_ang": [2.47], "largest_move_of_a_slab_atom_but_H_ang": 0.0, "bader_charge_e": 0.05, "atoms'_Hirshfeld_moments_muB": [0.9], "moment_of_the_cell_muB": 1.0, "highest_filled_and_lowest_empty_level_on_the_mesh_from_the_vacuum_eV": [-4.87, -3.47]}}, "free_atom's_unpaired_electrons": {"r²SCAN+rVV10": 1.0, "PBEsol": 1.0, "rev-vdW-DF2": 1.0, "HSE06+D3(BJ)": 1.0}, "bulk_metal_cohesive_energy_eV": {"r²SCAN+rVV10": 4.14, "PBEsol": 4.08, "rev-vdW-DF2": 3.6}, "clean_slab_in_r²SCAN+rVV10": {"band_edges_from_the_vacuum_on_a_3x3_mesh_through_Gamma_eV": [-9.32, -1.61]}, "other_runs": "Those of the lone adatom, the clean slab and the other references are in this pair's record of two atoms, and each smaller cluster's in its own.", "run_times": ["relaxations with a learned potential, and not DFT, 5 runs (130 atoms): 2 to 34 s each on one shared H100.", "search for a cluster's structures on the learned potential PET-MAD-S v1.6.0 (130 atoms): 1,054 s on 8 vCPUs (AMD EPYC).", "search for a cluster's structures on the learned potential PET-OMat-S v1.0.0 (130 atoms): 574 s on 8 vCPUs (AMD EPYC).", "r²SCAN+rVV10 points of a first look at a cluster, in the DFT code, 8 runs (130 atoms): 168 to 263 s each on 8 vCPUs (AMD EPYC 9755, Intel Xeon).", "r²SCAN+rVV10 points of a first look at a cluster (first steps chosen on PET-MAD-S v1.6.0, corrected to them), in the DFT code, 3 runs (130 atoms): 150 to 310 s each on 8 vCPUs (AMD EPYC 9755).", "r²SCAN+rVV10 points of a first look at a cluster (first steps chosen on PET-OMat-S v1.0.0, corrected to them), in the DFT code, 5 runs (130 atoms): 204 to 258 s each on 8 vCPUs (AMD EPYC 9755, Intel Xeon).", "r²SCAN+rVV10 points that relax a cluster, in the DFT code, 4 runs (130 atoms): 95 to 137 s each on 8 vCPUs (AMD EPYC 9755, Intel Xeon).", "r²SCAN+rVV10 points that relax a cluster (first steps chosen on PET-OMat-S v1.0.0, corrected to them), in the DFT code, 2 runs (130 atoms): 51 to 125 s each on 8 vCPUs (AMD EPYC 9755).", "r²SCAN+rVV10 points that relax a cluster (first steps chosen on PET-MAD-S v1.6.0, corrected to them), in the DFT code (130 atoms): 80 s on 8 vCPUs (Intel Xeon).", "r²SCAN+rVV10 points that relax a cluster, with the search for lower states, in the DFT code, 3 runs (130 atoms): 518 to 1,002 s each on 16 vCPUs (AMD EPYC, Intel Xeon, Intel Xeon 6975P-C).", "r²SCAN+rVV10 points that relax a cluster, with the search for lower states (first steps chosen on PET-MAD-S v1.6.0, corrected to them), in the DFT code (130 atoms): 526 s on 16 vCPUs (Intel Xeon).", "PBEsol points that relax a cluster, with the search for lower states, in the DFT code (130 atoms): 281 s on 16 vCPUs (Intel Xeon 6975P-C).", "rev-vdW-DF2 points that relax a cluster, with the search for lower states, in the DFT code (130 atoms): 521 s on 16 vCPUs (Intel Xeon).", "HSE06+D3(BJ) single point of a cluster on its slab, with the search for lower states, in the DFT code, 2 runs (130 atoms): 2,337 to 2,642 s each on 32 vCPUs (AMD EPYC 9755).", "r²SCAN+rVV10 single points of a cluster lifted off its slab, with the search for lower states, in the DFT code, 2 runs (4 atoms): 120 to 159 s each on 8 vCPUs (AMD EPYC 9755, Intel Xeon).", "PBEsol points that relax a cluster, with the search for lower states (first steps chosen on PET-MAD-S v1.6.0, corrected to them), in the DFT code (130 atoms): 101 s on 16 vCPUs (AMD EPYC).", "rev-vdW-DF2 points that relax a cluster, with the search for lower states (first steps chosen on PET-MAD-S v1.6.0, corrected to them), in the DFT code (130 atoms): 583 s on 16 vCPUs (Intel Xeon)."]}